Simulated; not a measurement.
{"formula": "SrTiF6", "space_group": "R-3", "property": "infrared spectrum", "method": {"name": "r²SCAN, from the harmonic vibrations at Γ and the Born charges", "program": "dft", "known_error": "In our tests of r²SCAN on 200 measured infrared and Raman lines of 41 crystals, half of the frequencies were within 1.6% and nine in ten within 7%, soft ones worst, but no intensity was compared with a measurement."}, "notes": ["By symmetry, the optical modes are 3Ag + 3Eg, seen in Raman spectra alone; and 4Au + 4Eu, seen in infrared spectra alone.", "Only a few kinds of bond are examined in naming a mode's motion, so it may also stretch others.", "The lines are at their harmonic, transverse frequencies. Stability away from Γ wasn't calculated. Intensities are areas, averaged over directions and for a mole of the formula as it's written. A relative one has the largest as 100, and is null where symmetry forbids the line. Brackets give the direction of the field that is absorbed. Only the main shares of the kinetic energy are given.", "The remaining notes are on the crystal's structure and ground state.", "The gap of a halide in r²SCAN is typically 25 to 35% too narrow, by our tests."], "values": {"infrared_active_lines": 8, "strongest_line_cm-1": 537, "its_intensity_km_per_mol": 1740, "total_intensity_km_per_mol": 3276, "highest_polar_longitudinal_frequency_cm-1": 690, "lines": [{"frequency_cm-1": 80, "symmetry": "Eg", "relative_intensity": null, "raman_active": true, "kinetic_energy": "F 100%", "motion": "turns TiF₆ groups"}, {"frequency_cm-1": 112, "symmetry": "Au (∥ c)", "relative_intensity": 5, "raman_active": false, "kinetic_energy": "F 61%, Sr 37%"}, {"frequency_cm-1": 121, "symmetry": "Eu (⊥ c)", "relative_intensity": 7, "raman_active": false, "kinetic_energy": "F 68%, Sr 29%"}, {"frequency_cm-1": 140, "symmetry": "Ag", "relative_intensity": null, "raman_active": true, "kinetic_energy": "F 100%", "motion": "turns TiF₆ groups"}, {"frequency_cm-1": 166, "symmetry": "Eu (⊥ c)", "relative_intensity": 9, "raman_active": false, "kinetic_energy": "F 66%, Sr 28%", "motion": "bends TiF₆ groups"}, {"frequency_cm-1": 203, "symmetry": "Au (∥ c)", "relative_intensity": 8, "raman_active": false, "kinetic_energy": "F 82%, Sr 17%", "motion": "bends TiF₆ groups"}, {"frequency_cm-1": 272, "symmetry": "Ag", "relative_intensity": null, "raman_active": true, "kinetic_energy": "F 100%", "motion": "bends TiF₆ groups"}, {"frequency_cm-1": 285, "symmetry": "Eg", "relative_intensity": null, "raman_active": true, "kinetic_energy": "F 100%", "motion": "bends TiF₆ groups"}, {"frequency_cm-1": 291, "symmetry": "Au (∥ c)", "relative_intensity": 0, "raman_active": false, "kinetic_energy": "F 57%, Ti 32%", "motion": "bends TiF₆ groups"}, {"frequency_cm-1": 304, "symmetry": "Eu (⊥ c)", "relative_intensity": 7, "raman_active": false, "kinetic_energy": "F 64%, Ti 28%", "motion": "bends TiF₆ groups"}, {"frequency_cm-1": 481, "symmetry": "Eg", "relative_intensity": null, "raman_active": true, "kinetic_energy": "F 100%", "motion": "stretches Ti–F antisymmetrically"}, {"frequency_cm-1": 537, "symmetry": "Eu (⊥ c)", "relative_intensity": 100, "raman_active": false, "kinetic_energy": "F 56%, Ti 44%", "motion": "stretches Ti–F antisymmetrically"}, {"frequency_cm-1": 550, "symmetry": "Au (∥ c)", "relative_intensity": 52, "raman_active": false, "kinetic_energy": "F 54%, Ti 46%", "motion": "stretches Ti–F antisymmetrically"}, {"frequency_cm-1": 624, "symmetry": "Ag", "relative_intensity": null, "raman_active": true, "kinetic_energy": "F 100%", "motion": "stretches Ti–F symmetrically"}]}, "structure": {"cell": {"a": 5.594, "c": 15.029}, "sites": [["Sr", "3a", 0, 0, 0], ["Ti", "3b", 0, 0, 0.5], ["F", "18f", 0.0492, 0.4074, 0.2389]], "relaxed_in": "r²SCAN", "starting_structure": "a guess, made by putting other elements into another crystal's structure, and relaxing or resizing it with learned potentials"}, "ground_state": {"method": "r²SCAN", "program": "dft", "energy_above_hull_meV_per_atom": 13, "magnetic_order": "none"}, "notes_on_the_results": {"notes": ["The Born charges, as means over directions and each element's atoms, are 2.65 for Sr, 4.43 for Ti and −1.18 for F. A line's dipole needn't follow from the mean Born charges, since their principal values run from −2.27 to −0.60 for F.", "The remaining notes are on the crystal's structure and ground state.", "The crystal lies 13 meV per atom above another structure of this formula, one built by analogy with a form of BaTiF₆, in space group R-3m."]}, "run_times": {"this_property": ["r²SCAN DFPT Γ-point phonons, permittivity and Born charges with their ground state (8 atoms, 4×4×4 k-mesh, further k-points of its own for the field's response): 13 s on 16 vCPUs (Intel Xeon)."]}}